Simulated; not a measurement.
{"formula": "Mg6MnN5", "space_group": "P6_3/mcm", "property": "Bader charges", "method": {"name": "r²SCAN, with Bader's analysis of the density", "program": "our DFT code", "known_error": "In our tests on over 100 crystals, our DFT code's and VASP's mean charges of an element differed by 0.01 e in the median, and by about 0.3 e at most, in perchlorates, where our DFT code's match a calculation with all the electrons."}, "notes": ["Sites are numbered by element in the order of the structure's list, and are given only where an element's atoms differ by 0.05 e or more.", "A Bader charge is not an oxidation state: in a salt it's usually smaller, and in an alloy it also counts how the atoms share the space.", "Our own script averages the atoms' charges, and gives any maximum of the density on a bond between two like atoms of a non-metal or metalloid to those atoms.", "The remaining notes are on the crystal's structure and ground state.", "r²SCAN can choose the wrong magnetic order, or give one to a crystal that really has none."], "caution": "The crystal's structure or ground state is in some doubt; see the notes after the results.", "values": {"mean_charges_e": {"Mg": 1.68, "Mn": 0.69, "N": -2.16}, "charges_of_unlike_sites_e": {"N1": -2.5, "N2": -1.93}, "mean_basin_volumes_Å3": {"Mg": 5.4, "Mn": 17.1, "N": 19.4}}, "structure": {"cell": {"a": 5.569, "c": 10.917}, "sites": [["Mg", "12k", 0.407, 0, 0.1157], ["Mn", "2a", 0, 0, 0.25], ["N", "4d", "1/3", "2/3", 0], ["N", "6g", 0.6878, 0, 0.25]], "relaxed_in": "r²SCAN", "starting_structure": "a guess, made by putting other elements into another crystal's structure, and relaxing or resizing it with learned potentials"}, "ground_state": {"method": "r²SCAN", "program": "our DFT code", "energy_above_hull_meV_per_atom": 100, "magnetic_order": "antiferromagnetic"}, "notes_on_the_results": {"notes": ["The remaining notes are on the crystal's structure and ground state.", "Without a U, the gap in r²SCAN of a compound with moments on an open d shell can be several times too narrow."]}, "run_times": {"this_property": ["Our DFT code, r²SCAN single point with Bader charges (24 atoms, 196 k-points, spin-polarised): 31 s on 16 vCPUs (AMD EPYC)."]}}